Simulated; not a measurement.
{"material": "R-3c Ba₃W₂O₉(11-20) on P3₁21 Te(10-10)", "family": "junctions of semiconductors and insulators", "design": {"substrate": "Te", "film": "Ba3W2O9", "fit": 1}, "method": "One abrupt interface between two stoichiometric slabs in vacuum, at 0 K, with the film strained to the substrate. Indices are on the axes of each space group's standard setting. Each crystal was relaxed beforehand in r²SCAN+rVV10 in VASP. The learned potential PET-MAD ranked its faces and endings, and with D3 chose the arrangement, and but for magnetic metals and some other magnets set the film's thinning and inner displacements and each slab's far face, which DFT holds as they are. r²SCAN+rVV10 in our DFT code (PAW, 480 eV, dipole correction) relaxed up to 6 Å on each side of the interface, and the same atoms of each slab alone, for up to three pairs of endings. The values are those of the pair with the highest work of separation less the cost of its two cuts, which is the potential's less what the bare slabs gain in DFT. Band edges are those of the unstrained bulk crystals in HSE06, plus any spin–orbit shift from r²SCAN in VASP, lined up by the atoms' potentials in each slab's middle, and followed to the interface along any field there.", "check_against_measurements": {"summary": "The valence offsets were compared with published measurements on 103 pairs, whatever face was measured, and the conduction offsets on 40, many of them derived from measured gaps. They were 0.91 and 0.93 eV off (root mean square). Half of the valence offsets were within 0.38 eV, but 19 missed by over 1 eV, and the worst by 3.9 eV. Sorted afterwards, those with a face that is said to be made neutral by a partly filled plane, or with a warning of a field, did no better than predicting no change, and those with a gap of over 6 eV were about 1.2 eV off. The work and the dipole are unchecked. About a fifth of the library was added after this comparison: most of its magnets, ordered alloys and semimetals, every crystal of over 24 atoms, and those with Pr, Nd or a noble gas.", "properties": {"valence offset": {"bar": "missed, with a mean error in a change of 0.92 eV, against a bar of 0.35 and 1.76 for predicting no change", "least_change_taken_as_resolved": "0.95 eV"}, "conduction offset": {"bar": "missed, with a mean error in a change of 0.70 eV, against a bar of 0.35 and 1.42 for predicting no change", "least_change_taken_as_resolved": "0.95 eV"}}}, "warnings": ["Only those faces of Ba₃W₂O₉ that have small cells were tried, so it may have one of lower energy.", "Nothing tests how far the two crystals would react in time, or whether this interface could be grown. Other faces, endings or oxygen contents can give very different values."], "substrate": {"formula": "Te", "space_group": "P3_121", "lattice_lengths_A": [4.467, 4.467, 5.95], "face": "(10-10)", "cells_in_the_ending": 1, "outer_planes_before_relaxing": "Te, Te at 1.0 Å, Te at 2.1 Å", "hse06_gap_eV": 0.41, "r2scan_rvv10_gap_without_spin_orbit_coupling_eV": 0.34, "spin_orbit_coupling_included": true, "bare_ionisation_energy_eV": 4.7, "bare_electron_affinity_eV": 4.29}, "film": {"formula": "Ba3W2O9", "space_group": "R-3c", "lattice_lengths_A": [10.1, 10.1, 13.839], "face": "(11-20)", "cells_in_the_ending": 1, "outer_planes_before_relaxing": "Ba₃O₃, O₆ at 0.9 Å, W₄ at 1.7 Å, O₆ at 2.5 Å", "on_the_relaxed_bare_face": "each element's outermost atom lies at a depth of 0.0 Å for O, 0.2 Å for Ba and 1.5 Å for W", "note": "The lattice lengths are the unstrained crystal's, and the bare levels the strained film's.", "hse06_gap_eV": 4.92, "r2scan_rvv10_gap_without_spin_orbit_coupling_eV": 3.89, "spin_orbit_coupling_included": true, "bare_ionisation_energy_eV": 5.39, "bare_electron_affinity_eV": 0.46}, "fit": "1 cell of Ba₃W₂O₉(11-20) on 3 of Te(10-10), with [1-10-1] along [1-21-3], in 79.7 Å² and 166 atoms; the film is strained by +2.0% and −3.2% in the plane and +0.2% along its normal", "values": {"valence_offset_eV": -1.61, "conduction_offset_eV": 2.9, "work_of_separation_J_per_m2": 0.44, "shortest_distance_across_A": 3.11, "interface_dipole_eV": -0.92, "alignment": "straddling (type I), with the lower conduction edge in Te and the higher valence edge in Te"}, "standard_errors": {}, "definitions": {"valence_offset_eV": "The film's valence edge less the substrate's.", "conduction_offset_eV": "The film's conduction edge less the substrate's.", "work_of_separation_J_per_m2": "The energy to part the interface into two relaxed slabs, with the film still strained.", "shortest_distance_across_A": "The shortest distance between an atom of the substrate and one of the film.", "interface_dipole_eV": "How far joining raises the film's levels against the substrate's, from where a common vacuum level puts them."}, "search": ["the learned potential PET-MAD, with D3's dispersion, relaxed 32 placings, and has a work of separation of 0.47 J/m² for this one", "Te ends, before relaxing and in one cell of its face, in Te, Te at 1.0 Å, Te at 2.1 Å", "Ba₃W₂O₉ ends, before relaxing and in one cell of its face, in Ba₃O₃, O₆ at 0.9 Å, W₄ at 1.7 Å, O₆ at 2.5 Å"], "other_endings": [], "bonding": "shortest distance across 3.11 Å (O–Te, the film's atom first); contacts within 1.17 times their covalent radii and 0.7 Å of both atoms' shortest: Ba–Te 6.3 per nm² at 3.86–3.95 Å", "structure": {"cell_A": [[4.467, 5.95, 0.0], [-8.933, 5.95, 0.0], [0.0, 0.0, 56.0]], "symbols": "Te Te Te Te Te Te Te Te Te Te Te Te Te Te Te Te Te Te Te Te Te Te Te Te Te Te Te Te Te Te Te Te Te Te Te Te Te Te Te Te Te Te Te Te Te Te Te Te Te Te Te Te Te Te Ba Ba Ba O O O O O O O O O W W W W O O O O O O O O O Ba Ba Ba Ba Ba Ba O O O O O O O O O W W W W O O O O O O O O O Ba Ba Ba Ba Ba Ba O O O O O O O O O W W W W O O O O O O O O O Ba Ba Ba Ba Ba Ba O O O O O O O O O W W W W O O O O O O O O O Ba Ba Ba", "substrate_atoms": 54, "positions_from_the_learned_potential_A": [[-1.72, 5.84, 6.85], [-3.4, 7.85, 7.76], [-1.65, 9.83, 8.87], [-3.89, 5.94, 10.77], [-1.18, 7.93, 11.78], [-3.87, 9.92, 12.81], [-1.64, 5.95, 14.63], [-3.42, 7.93, 15.65], [-1.64, 9.92, 16.68], [-3.87, 5.95, 18.49], [-1.18, 7.93, 19.52], [-3.87, 9.92, 20.55], [-1.64, 5.95, 22.36], [-3.42, 7.93, 23.39], [-1.67, 9.92, 24.4], [-3.9, 6.02, 26.3], [-1.17, 7.98, 27.41], [-3.99, 10.04, 28.35], [-6.18, 5.84, 6.85], [1.07, 1.9, 7.76], [2.82, 3.88, 8.87], [-8.36, 5.94, 10.77], [-5.65, 7.93, 11.78], [0.59, 3.97, 12.81], [-6.11, 5.95, 14.63], [1.05, 1.98, 15.65], [2.83, 3.97, 16.68], [-8.34, 5.95, 18.49], [-5.65, 7.93, 19.52], [0.59, 3.97, 20.55], [-6.11, 5.95, 22.36], [1.05, 1.98, 23.39], [2.8, 3.97, 24.4], [-8.36, 6.02, 26.32], [-5.66, 7.99, 27.41], [0.5, 4.08, 28.43], [2.75, 5.84, 6.85], [1.07, 7.85, 7.76], [-1.65, 3.88, 8.87], [0.57, 5.94, 10.77], [-1.18, 1.98, 11.78], [-3.87, 3.97, 12.81], [2.83, 5.95, 14.63], [1.05, 7.93, 15.65], [-1.64, 3.97, 16.68], [0.59, 5.95, 18.49], [-1.18, 1.98, 19.52], [-3.87, 3.97, 20.55], [2.83, 5.95, 22.36], [1.05, 7.93, 23.39], [-1.67, 3.97, 24.4], [0.59, 5.98, 26.36], [-1.17, 2.04, 27.43], [-3.96, 4.09, 28.34], [0.72, 3.16, 48.96], [-3.79, 3.18, 48.96], [-3.7, 9.1, 48.96], [-8.26, 6.18, 49.14], [0.76, 6.11, 49.15], [-3.75, 6.14, 49.03], [-5.94, 4.66, 48.39], [-1.55, 7.62, 48.39], [-5.93, 7.67, 48.38], [-1.56, 4.61, 48.38], [2.96, 4.81, 48.21], [-1.52, 1.52, 48.2], [-0.08, 0.19, 47.54], [-5.22, 6.16, 47.65], [1.52, 6.14, 47.55], [-2.28, 6.12, 47.66], [-3.74, 7.43, 46.87], [-3.75, 4.85, 46.87], [-3.76, 10.65, 46.72], [0.74, 7.57, 46.72], [0.69, 1.63, 46.7], [0.76, 4.7, 46.71], [2.96, 6.14, 46.02], [-5.91, 6.14, 45.97], [-1.59, 6.13, 45.98], [-1.53, 3.12, 45.85], [-5.96, 9.16, 45.85], [-1.51, 9.11, 45.82], [-3.75, 6.14, 44.21], [-8.21, 6.18, 44.16], [0.72, 6.09, 44.16], [-3.78, 3.19, 44.15], [-3.7, 9.08, 44.15], [0.72, 3.17, 43.97], [-1.49, 1.73, 43.33], [2.93, 4.59, 43.33], [-1.47, 4.58, 43.31], [-6.02, 7.7, 43.32], [-1.51, 7.83, 43.24], [-5.98, 4.45, 43.23], [-4.53, 3.17, 42.5], [-0.73, 3.15, 42.49], [-2.96, 9.1, 42.5], [2.17, 3.17, 42.49], [0.72, 4.45, 41.75], [0.72, 1.88, 41.75], [0.68, 7.7, 41.67], [-3.7, 10.53, 41.67], [-3.77, 4.59, 41.66], [-3.72, 7.68, 41.66], [-1.51, 9.11, 41.02], [-1.47, 3.13, 40.83], [-6.02, 9.15, 40.83], [-5.98, 6.09, 40.82], [-1.51, 6.18, 40.82], [2.95, 6.14, 40.77], [0.72, 3.16, 39.15], [-3.75, 3.21, 39.1], [-3.75, 9.07, 39.1], [-8.25, 6.17, 39.09], [0.76, 6.11, 39.09], [-3.75, 6.14, 38.91], [-5.95, 4.71, 38.27], [-1.54, 7.57, 38.27], [-5.94, 7.56, 38.25], [-1.55, 4.72, 38.26], [2.96, 4.86, 38.17], [-1.52, 1.47, 38.17], [-0.06, 0.2, 37.43], [-5.2, 6.13, 37.43], [1.5, 6.13, 37.44], [-2.3, 6.15, 37.43], [-3.75, 7.42, 36.69], [-3.74, 4.85, 36.69], [-3.79, 10.67, 36.61], [0.76, 7.56, 36.61], [0.69, 1.62, 36.59], [0.75, 4.71, 36.59], [2.95, 6.14, 35.96], [-5.94, 6.1, 35.77], [-1.55, 6.17, 35.77], [-1.51, 3.12, 35.76], [-5.98, 9.16, 35.76], [-1.51, 9.11, 35.71], [-3.74, 6.14, 34.09], [-8.19, 6.18, 34.05], [0.71, 6.1, 34.05], [-3.82, 3.13, 33.97], [-3.68, 9.09, 33.96], [0.73, 3.15, 33.9], [-1.48, 1.72, 33.21], [2.92, 4.59, 33.22], [-1.49, 4.6, 33.23], [-6.0, 7.66, 33.19], [-1.53, 7.81, 33.05], [-5.98, 4.44, 33.09], [-4.52, 3.15, 32.29], [-0.72, 3.17, 32.38], [-2.98, 9.13, 32.29], [2.15, 3.16, 32.38], [0.71, 4.5, 31.72], [0.72, 1.86, 31.69], [0.67, 7.61, 31.53], [-3.7, 10.65, 31.59], [-3.77, 4.65, 31.59], [-3.71, 7.67, 31.5], [-1.51, 9.15, 30.9], [-1.49, 3.16, 30.78], [-6.03, 9.16, 30.77], [-5.93, 6.11, 30.88], [-1.55, 6.17, 30.88], [2.95, 6.15, 30.89]], "relaxed_positions_A": [[-1.72, 5.84, 6.85], [-3.4, 7.85, 7.76], [-1.65, 9.83, 8.87], [-3.89, 5.94, 10.77], [-1.18, 7.93, 11.78], [-3.87, 9.92, 12.81], [-1.64, 5.95, 14.63], [-3.42, 7.93, 15.65], [-1.64, 9.92, 16.68], [-3.87, 5.95, 18.49], [-1.18, 7.93, 19.52], [-3.87, 9.92, 20.55], [-1.64, 5.95, 22.36], [-3.42, 7.93, 23.39], [-1.64, 9.93, 24.39], [-3.9, 5.94, 26.28], [-1.28, 7.91, 27.29], [-4.05, 9.95, 28.29], [-6.18, 5.84, 6.85], [1.07, 1.9, 7.76], [2.82, 3.88, 8.87], [-8.36, 5.94, 10.77], [-5.65, 7.93, 11.78], [0.59, 3.97, 12.81], [-6.11, 5.95, 14.63], [1.05, 1.98, 15.65], [2.83, 3.97, 16.68], [-8.34, 5.95, 18.49], [-5.65, 7.93, 19.52], [0.59, 3.97, 20.55], [-6.11, 5.95, 22.36], [1.05, 1.98, 23.39], [2.83, 3.99, 24.39], [-8.35, 5.94, 26.3], [-5.76, 7.92, 27.29], [0.42, 3.99, 28.37], [2.75, 5.84, 6.85], [1.07, 7.85, 7.76], [-1.65, 3.88, 8.87], [0.57, 5.94, 10.77], [-1.18, 1.98, 11.78], [-3.87, 3.97, 12.81], [2.83, 5.95, 14.63], [1.05, 7.93, 15.65], [-1.64, 3.97, 16.68], [0.59, 5.95, 18.49], [-1.18, 1.98, 19.52], [-3.87, 3.97, 20.55], [2.83, 5.95, 22.36], [1.05, 7.93, 23.39], [-1.64, 3.98, 24.4], [0.59, 5.91, 26.34], [-1.28, 1.96, 27.31], [-4.01, 3.99, 28.26], [0.71, 3.18, 48.87], [-3.8, 3.2, 48.87], [-3.71, 9.12, 48.88], [-8.27, 6.2, 49.06], [0.76, 6.13, 49.06], [-3.75, 6.16, 48.94], [-5.95, 4.68, 48.31], [-1.56, 7.64, 48.3], [-5.94, 7.69, 48.29], [-1.57, 4.63, 48.29], [2.95, 4.83, 48.12], [-1.53, 1.54, 48.12], [-0.08, 0.21, 47.45], [-5.22, 6.18, 47.57], [1.51, 6.16, 47.46], [-2.29, 6.14, 47.57], [-3.75, 7.45, 46.78], [-3.76, 4.87, 46.78], [-3.77, 10.67, 46.63], [0.73, 7.6, 46.63], [0.68, 1.65, 46.62], [0.75, 4.72, 46.62], [2.95, 6.16, 45.93], [-5.91, 6.16, 45.89], [-1.59, 6.15, 45.89], [-1.54, 3.14, 45.76], [-5.97, 9.18, 45.76], [-1.52, 9.13, 45.73], [-3.75, 6.16, 44.12], [-8.22, 6.2, 44.07], [0.71, 6.12, 44.07], [-3.79, 3.22, 44.06], [-3.71, 9.1, 44.06], [0.71, 3.19, 43.88], [-1.49, 1.76, 43.24], [2.92, 4.62, 43.24], [-1.48, 4.61, 43.22], [-6.03, 7.72, 43.23], [-1.52, 7.85, 43.15], [-5.99, 4.47, 43.14], [-4.54, 3.2, 42.41], [-0.74, 3.18, 42.4], [-2.97, 9.12, 42.41], [2.16, 3.2, 42.4], [0.71, 4.47, 41.66], [0.72, 1.9, 41.66], [0.67, 7.72, 41.58], [-3.71, 10.56, 41.58], [-3.78, 4.62, 41.57], [-3.73, 7.71, 41.57], [-1.52, 9.13, 40.93], [-1.48, 3.15, 40.75], [-6.03, 9.17, 40.75], [-5.99, 6.12, 40.74], [-1.52, 6.2, 40.74], [2.95, 6.16, 40.69], [0.71, 3.18, 39.06], [-3.75, 3.23, 39.01], [-3.76, 9.09, 39.01], [-8.26, 6.19, 39.0], [0.75, 6.13, 39.0], [-3.75, 6.16, 38.82], [-5.96, 4.73, 38.18], [-1.55, 7.59, 38.18], [-5.94, 7.58, 38.16], [-1.56, 4.75, 38.17], [2.95, 4.88, 38.09], [-1.52, 1.5, 38.08], [-0.07, 0.22, 37.35], [-5.2, 6.15, 37.34], [1.5, 6.15, 37.35], [-2.31, 6.17, 37.34], [-3.76, 7.44, 36.6], [-3.75, 4.88, 36.6], [-3.8, 10.69, 36.52], [0.76, 7.58, 36.52], [0.69, 1.64, 36.51], [0.74, 4.73, 36.51], [2.95, 6.16, 35.87], [-5.95, 6.12, 35.69], [-1.56, 6.19, 35.69], [-1.52, 3.14, 35.68], [-5.99, 9.18, 35.68], [-1.52, 9.13, 35.63], [-3.75, 6.16, 34.02], [-8.2, 6.19, 33.99], [0.69, 6.13, 33.99], [-3.82, 3.16, 33.88], [-3.69, 9.12, 33.87], [0.72, 3.17, 33.8], [-1.48, 1.75, 33.12], [2.91, 4.62, 33.13], [-1.49, 4.62, 33.12], [-6.01, 7.69, 33.1], [-1.53, 7.84, 32.97], [-5.98, 4.47, 33.0], [-4.52, 3.17, 32.21], [-0.72, 3.2, 32.29], [-2.99, 9.16, 32.2], [2.15, 3.18, 32.29], [0.71, 4.51, 31.61], [0.72, 1.87, 31.59], [0.67, 7.64, 31.44], [-3.71, 10.67, 31.49], [-3.78, 4.67, 31.49], [-3.72, 7.69, 31.41], [-1.51, 9.16, 30.82], [-1.48, 3.16, 30.68], [-6.03, 9.16, 30.68], [-5.94, 6.15, 30.82], [-1.57, 6.2, 30.82], [2.94, 6.18, 30.83]], "largest_force_eV_per_A": 0.056}, "run_times": ["structure search with the learned potential PET-MAD and D3 (166 atoms): 319 s on 16 vCPUs (AMD EPYC).", "r²SCAN+rVV10 potentials and edges of a bulk crystal in our DFT code, 2 runs (3 to 28 atoms): 4 to 11 s each on 16 vCPUs (AMD EPYC, Intel Xeon).", "HSE06 band edges of a bulk crystal in our DFT code (3 atoms): 7 s on 16 vCPUs (AMD EPYC).", "HSE06 band edges of a bulk crystal in our DFT code (28 atoms): 9 s on 60 vCPUs (AMD EPYC).", "r²SCAN+rVV10 relaxation of a slab in our DFT code, 3 runs (54 to 166 atoms): 87 to 1,172 s each on 16 vCPUs (AMD EPYC).", "r²SCAN+rVV10 single point of a slab in our DFT code, 3 runs (54 to 166 atoms): 55 to 285 s each on 16 vCPUs (AMD EPYC, Intel Xeon)."]}